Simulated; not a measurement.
{"subject": "Diffusion of Ta's own atoms along the Σ5 (310)[001] symmetric tilt boundary of Ta (bcc)", "series": ["Solutes and the host's own atoms diffusing along the Σ5 (310)[001] symmetric tilt boundary of Ta (bcc), in which the moving element changes", "Diffusion of the host's own atoms along grain boundaries of Ta (bcc), in which the boundary changes", "Diffusion of the host's own atoms along the Σ5 (310)[001] symmetric tilt boundary of metals, in which the host changes"], "method": "Plane-wave PAW r²SCAN, at a cutoff of 330 eV, with no spin–orbit coupling, zero-point energy, tunnelling or entropy. The periodic cell has 152 sites and one defect, 9.9 Å from its images. Its size is fixed, as are the atoms at its second boundary, 13.5 Å away. The perfect crystal's cell has 128 sites, and meshes that are about as dense. A learned potential proposed the defect's forms and the hops between them, some of several atoms at once, within about 4.5 Å of the boundary. An optimiser of ours then relaxed on r²SCAN's forces the forms that might be lowest, and the forms and saddles of the lowest routes, aiming at 0.03 eV/Å, on 4 k-points and with a Gaussian smearing of 0.25 eV. Those runs had no spin. Hops in which atoms pass from site to site in a ring round the cell were left out. Each relaxed hop was traced from end to end, in steps that move no atom by more than about 1 Å, so a short one may have no points but its ends and its top. No frequencies were calculated. Each energy is a single point on 21 k-points, with a search for lower electronic states, extrapolated from a smearing of 0.15 eV. There the program solves a few k-points and interpolates to the rest, and the search's trials take a coarser mesh. The other methods are such single points on r²SCAN's deciding structures, on 21 k-points, scaled to their own volume of Ta: PBEsol (300 eV, lengths × 0.9924) and RPBE (300 eV, lengths × 1.0104). Lengths, charges and moments are r²SCAN's. A route is a chain of hops that carries the defect on without end, at least partly along the named direction, and its migration barrier is its highest point over that defect's lowest form. An activation energy adds the cost of forming that defect, with the host's atoms taken from or given to the perfect crystal.", "known_errors": "In random cases without a gap, a second search, twice as hard and on another potential, changed the easiest direction's value by 0.03 eV on average (2% of the mean value), and by over 0.1 eV in 4 of 32, and the other direction's by 0.02 eV on average (1% of the mean value), and by over 0.1 eV in 3 of 32. In tests, mostly of metals' grain boundaries, a new search in a cell of about twice the area changed the easiest direction's value by 0.15 eV on average (8% of the mean value), and by over 0.1 eV in 7 of 12, and the other direction's by 0.13 eV on average (6% of the mean value), and by over 0.1 eV in 3 of 11. One ordered boundary or interface at 0 K isn't a real one, which is more disordered and has many routes.", "lab_check": "This sort missed its lab check, of activation energies in metals. Differences between guests in one metal were off by 0.41 eV, or 148% of their measured size. Differences between metals' self-diffusion were off by 0.50 eV, or 54% of their measured size. Most guests' measurements are of the triple product, which includes segregation, and were compared with the route's top over the guest in the perfect crystal. The median of three of our higher-energy boundaries stood for a polycrystal. Each was taken in its easiest direction, though a real polycrystal needs the harder ones too.", "clean_boundary": {"method": "r²SCAN", "crystal": "bcc", "sigma": 5, "disorientation_deg": 36.87, "energy_J_m2": 1.425, "excess_volume_A": 0.3, "work_of_separation_J_m2": 4.27, "roomiest_hole_radius_A": 2.14, "roomiest_hole_radius_in_the_bulk_A": 1.85, "repeat_in_coincidence_cells": 3, "found_by": "A search of 6,943 trials on interatomic potentials, ranked by the learned PET-MAD, varied the grains' slide, the boundary's number of atoms and its repeat, at the crystal's composition. r²SCAN relaxed the lowest candidates, and this is the lowest of those that ended soundly, or the simplest that ties with it. Another form lies within 3% of its energy.", "parted_faces": "That work of separation is to the faces that its cut leaves. "}, "in_the_perfect_crystal": [{"defect": "the Ta vacancy", "searched": {"PET-MAD": {"starts": 5, "forms": 1, "paths": 2}, "r²SCAN": {"forms": 1, "paths": 1}}, "forms": [{"form": "A", "emptiest_Ta_site_before_it_was_emptied": {"neighbours_A": {"Ta": [2.86, 2.86, 2.86, 2.86, 2.86, 2.86, 2.86, 2.86, 3.3, 3.3, 3.3, 3.3, 3.3, 3.3]}, "next_atom_beyond_those_A": 4.67, "Voronoi_volume_A3": 18.0}, "nearest_atom_to_that_site_now_A": 2.7, "over_the_lowest_form_eV": {"r²SCAN": 0.0}}], "formation_energy_eV": {"r²SCAN": 3.07, "PBEsol": 3.09, "RPBE": 2.85}, "main_hops": [{"hop": 1, "between_forms": ["A", "A"], "atoms_that_move_A": [["Ta", 2.53]], "Ta_at_the_top": {"neighbours_A": {"Ta": [2.79, 2.79, 2.79, 2.8, 2.8, 2.8]}, "next_atom_beyond_those_A": 3.43, "Voronoi_volume_A3": 21.2, "Bader_charge_e": -0.01}, "top_over_its_two_ends_eV": {"r²SCAN": [0.82, 0.82]}, "top_over_the_lowest_form_eV": {"r²SCAN": 0.82}}], "lowest_route_in_any_direction": {"hops_in_a_repeat": 1, "repeat_A": 2.86, "highest_hop": 1, "migration_barrier_eV": {"r²SCAN": 0.82, "PBEsol": 0.75, "RPBE": 0.73}}}, {"defect": "the Ta interstitial", "searched": {"PET-MAD": {"starts": 35, "forms": 2, "paths": 24}, "r²SCAN": {"forms": 2, "paths": 1}}, "forms": [{"form": "A", "Ta_atom_farthest_off_a_site": {"neighbours_A": {"Ta": [2.44, 2.44, 2.8, 2.8, 2.8, 2.8, 2.81, 2.81]}, "next_atom_beyond_those_A": 3.61, "Voronoi_volume_A3": 16.5, "from_the_nearest_Ta_site_A": 1.41, "Bader_charge_e": -0.47}, "host_atoms_well_off_their_sites": 3, "over_the_lowest_form_eV": {"r²SCAN": 0.0}}, {"form": "B", "Ta_atom_farthest_off_a_site": {"neighbours_A": {"Ta": [2.35, 2.5, 2.5, 2.76, 2.76, 3.06, 3.07, 3.07, 3.08]}, "next_atom_beyond_those_A": 3.43, "Voronoi_volume_A3": 16.3, "from_the_nearest_Ta_site_A": 1.18, "Bader_charge_e": -0.51}, "host_atoms_well_off_their_sites": 2, "over_the_lowest_form_eV": {"r²SCAN": 0.72}}], "formation_energy_eV": {"r²SCAN": 4.92, "PBEsol": 5.14, "RPBE": 4.86}, "main_hops": [{"hop": 1, "between_forms": ["A", "A"], "atoms_that_move_A": [["Ta", 0.84], ["Ta", 0.83], ["Ta", 0.83]], "Ta_at_the_top": {"neighbours_A": {"Ta": [2.44, 2.45, 2.75, 2.76, 2.76, 2.91, 2.92, 2.92]}, "next_atom_beyond_those_A": 3.31, "Voronoi_volume_A3": 16.5, "Bader_charge_e": -0.41}, "top": "Its higher end, as no barrier was found between the two.", "top_over_its_two_ends_eV": {"r²SCAN": [0.0, 0.0]}, "top_over_the_lowest_form_eV": {"r²SCAN": 0.0}}], "lowest_route_in_any_direction": {"hops_in_a_repeat": 1, "repeat_A": 5.72, "highest_hop": 1, "migration_barrier_eV": {"r²SCAN": 0.0, "PBEsol": 0.0, "RPBE": 0.0}}}], "at_the_boundary": [{"defect": "the Ta vacancy", "searched": {"PET-MAD": {"starts": 45, "forms": 12, "paths": 36}, "r²SCAN": {"forms": 8, "paths": 2}}, "forms": [{"form": "A", "emptiest_Ta_site_before_it_was_emptied": {"height_A": 0.76, "neighbours_A": {"Ta": [2.64, 2.79, 2.85, 2.85, 2.86, 2.9, 2.95, 2.98, 3.14, 3.14, 3.23, 3.24]}, "next_atom_beyond_those_A": 4.01, "Voronoi_volume_A3": 18.0}, "nearest_atom_to_that_site_now_A": 2.05, "host_atoms_well_off_their_sites": 1, "over_the_lowest_form_eV": {"r²SCAN": 0.0}}, {"form": "B", "emptiest_Ta_site_before_it_was_emptied": {"height_A": 3.18, "neighbours_A": {"Ta": [2.67, 2.74, 2.78, 2.79, 2.83, 2.88, 2.95, 2.97, 3.23, 3.3, 3.35]}, "next_atom_beyond_those_A": 3.39, "Voronoi_volume_A3": 17.9}, "nearest_atom_to_that_site_now_A": 1.82, "host_atoms_well_off_their_sites": 2, "over_the_lowest_form_eV": {"r²SCAN": 0.51}}, {"form": "C", "emptiest_Ta_site_before_it_was_emptied": {"height_A": 3.31, "neighbours_A": {"Ta": [2.64, 2.72, 2.77, 2.87, 2.89, 2.95, 2.95, 3.08, 3.14, 3.15, 3.17]}, "next_atom_beyond_those_A": 3.39, "Voronoi_volume_A3": 18.0}, "nearest_atom_to_that_site_now_A": 1.7, "host_atoms_well_off_their_sites": 1, "over_the_lowest_form_eV": {"r²SCAN": 0.63}}, {"form": "D", "emptiest_Ta_site_before_it_was_emptied": {"height_A": 4.28, "neighbours_A": {"Ta": [2.67, 2.73, 2.77, 2.8, 2.85, 2.87, 2.95, 3.0, 3.18, 3.19, 3.33]}, "next_atom_beyond_those_A": 3.39, "Voronoi_volume_A3": 17.7}, "nearest_atom_to_that_site_now_A": 2.17, "over_the_lowest_form_eV": {"r²SCAN": 0.92}}, {"form": "E", "emptiest_Ta_site_before_it_was_emptied": {"height_A": 1.03, "neighbours_A": {"Ta": [2.67, 2.79, 2.84, 2.86, 2.91, 3.0, 3.02, 3.05, 3.14, 3.38]}, "next_atom_beyond_those_A": 3.43, "Voronoi_volume_A3": 19.2}, "nearest_atom_to_that_site_now_A": 2.28, "over_the_lowest_form_eV": {"r²SCAN": 0.97}}, {"form": "F", "emptiest_Ta_site_before_it_was_emptied": {"height_A": 2.0, "neighbours_A": {"Ta": [2.67, 2.85, 2.87, 2.91, 2.95, 2.97, 3.01, 3.02, 3.11, 3.17, 3.23]}, "next_atom_beyond_those_A": 3.6, "Voronoi_volume_A3": 19.2}, "nearest_atom_to_that_site_now_A": 2.17, "over_the_lowest_form_eV": {"r²SCAN": 1.41}}, {"form": "G", "emptiest_Ta_site_before_it_was_emptied": {"height_A": 0.0, "neighbours_A": {"Ta": [2.74, 2.74, 2.82, 2.85, 2.85, 2.86, 2.9, 2.91, 2.92, 3.0, 3.01, 3.15]}, "next_atom_beyond_those_A": 4.39, "Voronoi_volume_A3": 16.9}, "nearest_atom_to_that_site_now_A": 2.18, "host_atoms_well_off_their_sites": 1, "over_the_lowest_form_eV": {"r²SCAN": 1.46}}, {"form": "H", "emptiest_Ta_site_before_it_was_emptied": {"height_A": 2.05, "neighbours_A": {"Ta": [2.78, 2.79, 2.82, 2.86, 2.98, 3.0, 3.0, 3.09, 3.11, 3.18, 3.19, 3.26, 3.3]}, "next_atom_beyond_those_A": 4.16, "Voronoi_volume_A3": 18.7}, "nearest_atom_to_that_site_now_A": 2.34, "over_the_lowest_form_eV": {"r²SCAN": 1.52}}], "formation_energy_eV": {"r²SCAN": 1.1, "PBEsol": 0.94, "RPBE": 1.01}, "main_hops": [{"hop": 1, "between_forms": ["A", "E"], "atoms_that_move_A": [["Ta", 1.85]], "Ta_at_the_top": {"height_A": 0.26, "neighbours_A": {"Ta": [2.71, 2.8, 2.83, 2.85, 2.88, 3.06, 3.13, 3.22, 3.25]}, "next_atom_beyond_those_A": 3.59, "Voronoi_volume_A3": 21.9, "Bader_charge_e": -0.09}, "top_over_its_two_ends_eV": {"r²SCAN": [1.14, 0.17]}, "top_over_the_lowest_form_eV": {"r²SCAN": 1.14}}, {"hop": 2, "between_forms": ["A", "E"], "atoms_that_move_A": [["Ta", 2.27], ["Ta", 0.92]], "Ta_at_the_top": {"height_A": 0.64, "neighbours_A": {"Ta": [2.62, 2.73, 2.76, 2.79, 2.81, 3.03, 3.18]}, "next_atom_beyond_those_A": 3.36, "Voronoi_volume_A3": 21.0, "Bader_charge_e": -0.17}, "top_over_its_two_ends_eV": {"r²SCAN": [1.19, 0.21]}, "top_over_the_lowest_form_eV": {"r²SCAN": 1.19}}], "lowest_route_along_[001]": {"hops_in_a_repeat": 4, "repeat_A": {"[001]": 1.65, "[1-30]": 5.23}, "highest_hop": 2, "migration_barrier_eV": {"r²SCAN": 1.19, "PBEsol": 1.2, "RPBE": 1.11}}, "lowest_route_along_[1-30]": {"hops_in_a_repeat": 4, "repeat_A": {"[001]": 1.65, "[1-30]": 5.23}, "highest_hop": 2, "migration_barrier_eV": {"r²SCAN": 1.19, "PBEsol": 1.2, "RPBE": 1.11}}}, {"defect": "the Ta interstitial", "searched": {"PET-MAD": {"starts": 189, "forms": 21, "paths": 115}, "r²SCAN": {"forms": 3, "paths": 1, "further_tops_looked_at": 5}}, "forms": [{"form": "A", "Ta_atom_farthest_off_a_site": {"height_A": 1.12, "neighbours_A": {"Ta": [2.57, 2.69, 2.7, 2.77, 2.78, 2.79, 2.94, 3.03, 3.04, 3.14]}, "next_atom_beyond_those_A": 3.38, "Voronoi_volume_A3": 17.0, "from_the_nearest_Ta_site_A": 1.51, "Bader_charge_e": -0.41}, "host_atoms_well_off_their_sites": 2, "over_the_lowest_form_eV": {"r²SCAN": 0.0}}, {"form": "B", "Ta_atom_farthest_off_a_site": {"height_A": 1.61, "neighbours_A": {"Ta": [2.46, 2.62, 2.65, 2.69, 2.75, 2.8, 2.82, 3.09, 3.13]}, "next_atom_beyond_those_A": 3.54, "Voronoi_volume_A3": 16.5, "from_the_nearest_Ta_site_A": 1.86, "Bader_charge_e": -0.39}, "host_atoms_well_off_their_sites": 2, "over_the_lowest_form_eV": {"r²SCAN": 1.5}}, {"form": "C", "Ta_atom_farthest_off_a_site": {"height_A": 0.8, "neighbours_A": {"Ta": [2.63, 2.66, 2.75, 2.75, 2.75, 2.83, 3.07]}, "next_atom_beyond_those_A": 3.31, "Voronoi_volume_A3": 18.7, "from_the_nearest_Ta_site_A": 1.49, "Bader_charge_e": -0.23}, "host_atoms_well_off_their_sites": 5, "over_the_lowest_form_eV": {"r²SCAN": 1.82}}], "formation_energy_eV": {"r²SCAN": 0.94, "PBEsol": 0.92, "RPBE": 0.91}, "main_hops": [{"hop": 1, "between_forms": ["A", "A"], "atoms_that_move_A": [["Ta", 1.51], ["Ta", 1.5], ["Ta", 1.45], ["Ta", 1.41], ["Ta", 1.39]], "Ta_at_the_top": {"height_A": 0.32, "neighbours_A": {"Ta": [2.54, 2.58, 2.67, 2.71, 2.76, 2.77, 3.04, 3.05]}, "next_atom_beyond_those_A": 3.25, "Voronoi_volume_A3": 17.3, "Bader_charge_e": -0.49}, "top_over_its_two_ends_eV": {"r²SCAN": [0.84, 0.84]}, "top_over_the_lowest_form_eV": {"r²SCAN": 0.84}}], "lowest_route_along_[001]": {"hops_in_a_repeat": 1, "repeat_A": {"[001]": 1.65, "[1-30]": 5.22}, "highest_hop": 1, "migration_barrier_eV": {"r²SCAN": 0.84, "PBEsol": 0.88, "RPBE": 0.83}}, "lowest_route_along_[1-30]": {"hops_in_a_repeat": 1, "repeat_A": {"[001]": 1.65, "[1-30]": 5.22}, "highest_hop": 1, "migration_barrier_eV": {"r²SCAN": 0.84, "PBEsol": 0.88, "RPBE": 0.83}}}], "result": {"in the perfect crystal": {"carried_in_r²SCAN_by": "the Ta vacancy", "activation_energy_eV": {"r²SCAN": 3.89, "PBEsol": 3.84, "RPBE": 3.58}}, "along [001]": {"carried_in_r²SCAN_by": "the Ta interstitial", "activation_energy_eV": {"r²SCAN": 1.77, "PBEsol": 1.8, "RPBE": 1.74}}, "along [1-30]": {"carried_in_r²SCAN_by": "the Ta interstitial", "activation_energy_eV": {"r²SCAN": 1.77, "PBEsol": 1.8, "RPBE": 1.74}}, "easiest_direction_less_the_perfect_crystal_eV": {"r²SCAN": -2.12, "PBEsol": -2.04, "RPBE": -1.84}, "agreement": "The methods agree on the sign. In r²SCAN, PBEsol and RPBE the activation energy is lower along the boundary. They span 0.28 eV, or 13% of the largest.", "log10_rates": {"about": "The common logarithm of (kT/h) exp(−E/kT), per second, with that activation energy as E. The prefactor is assumed, and entropies and correlation are left out, so it may be off by a few powers of ten.", "at_100_C": {"easiest direction": {"r²SCAN": -11.0, "PBEsol": -11.4, "RPBE": -10.6, "spread": 0.8}, "perfect crystal": {"r²SCAN": -39.6, "PBEsol": -39.0, "RPBE": -35.5, "spread": 4.1}}, "at_400_C": {"easiest direction": {"r²SCAN": -0.1, "PBEsol": -0.3, "RPBE": 0.1, "spread": 0.4}, "perfect crystal": {"r²SCAN": -16.0, "PBEsol": -15.6, "RPBE": -13.7, "spread": 2.3}}}}, "structures": {"of": "the Ta interstitial, at the boundary, relaxed in r²SCAN", "cell_A": [[9.9145, 0.0, 0.0], [-3.3048, 10.4508, 0.0], [0.0, 0.0, 27.0863]], "boundary_at_z_A": 13.54, "symbols": "Ta Ta Ta Ta Ta Ta Ta Ta Ta Ta Ta Ta Ta Ta Ta Ta Ta Ta Ta Ta Ta Ta Ta Ta Ta Ta Ta Ta Ta Ta Ta Ta Ta Ta Ta Ta Ta Ta Ta Ta Ta Ta Ta Ta Ta Ta Ta Ta Ta Ta Ta Ta Ta Ta Ta Ta Ta Ta Ta Ta Ta Ta Ta Ta Ta Ta Ta Ta Ta Ta Ta Ta Ta Ta Ta Ta Ta Ta Ta Ta Ta Ta Ta Ta Ta Ta Ta Ta Ta Ta Ta Ta Ta Ta Ta Ta Ta Ta Ta Ta Ta Ta Ta Ta Ta Ta Ta Ta Ta Ta Ta Ta Ta Ta Ta Ta Ta Ta Ta Ta Ta Ta Ta Ta Ta Ta Ta Ta Ta Ta Ta Ta Ta Ta Ta Ta Ta Ta Ta Ta Ta Ta Ta Ta Ta Ta Ta Ta Ta Ta Ta Ta Ta", "lowest_form_A": [[3.7, 8.57, 0.0], [7.23, 5.45, 0.76], [2.65, 3.88, 0.76], [0.13, 5.2, 1.03], [0.39, 2.35, 1.96], [2.46, 6.86, 2.0], [3.29, 4.25, 25.09], [-0.44, 4.96, 25.13], [0.96, 2.58, 26.05], [1.83, 6.49, 26.32], [6.4, 8.06, 26.33], [4.52, 5.96, 27.08], [2.05, 13.8, 0.0], [5.58, 10.67, 0.76], [1.0, 9.1, 0.76], [-1.52, 10.42, 1.03], [-1.26, 7.58, 1.96], [0.81, 12.08, 2.0], [1.63, 9.47, 25.09], [-2.09, 10.19, 25.13], [-0.7, 7.81, 26.05], [0.17, 11.71, 26.32], [4.75, 13.28, 26.33], [2.87, 11.18, 27.08], [5.48, 7.66, 2.04], [5.13, 4.56, 2.74], [-1.28, 4.48, 3.17], [2.11, 4.35, 3.3], [7.0, 6.56, 4.09], [0.42, 6.56, 4.11], [3.81, 6.58, 4.27], [5.38, 8.71, 5.13], [3.79, 3.4, 5.23], [0.4, 3.4, 5.23], [0.44, 0.33, 6.22], [5.38, 5.56, 6.22], [2.05, 5.52, 6.25], [3.75, 7.68, 7.26], [2.1, 2.4, 7.32], [7.04, 7.65, 7.29], [7.04, 4.57, 8.25], [3.68, 4.58, 8.32], [0.43, 4.49, 8.36], [2.01, 6.6, 9.26], [5.39, 6.65, 9.41], [0.48, 1.4, 9.37], [5.41, 3.63, 10.2], [7.09, 8.71, 10.27], [2.21, 3.39, 10.64], [0.29, 5.5, 11.4], [3.47, 6.18, 11.46], [6.78, 5.68, 11.88], [5.7, 8.31, 12.51], [4.58, 3.75, 12.68], [0.2, 2.41, 12.63], [1.96, 4.47, 13.42], [2.81, 1.78, 13.49], [-0.81, 5.13, 14.11], [4.12, 6.33, 14.11], [6.27, 4.53, 14.74], [7.01, 7.12, 14.67], [3.75, 3.6, 15.49], [1.03, 2.73, 15.53], [1.49, 5.71, 16.2], [7.9, 5.73, 16.8], [4.59, 6.09, 16.79], [-0.34, 3.79, 17.77], [6.09, 3.7, 17.62], [2.82, 3.82, 17.91], [1.24, 1.68, 18.72], [2.78, 6.95, 18.76], [6.2, 6.95, 18.83], [6.22, 10.14, 19.85], [1.22, 4.88, 19.84], [4.57, 4.91, 19.83], [2.86, 2.77, 20.81], [4.53, 8.03, 20.89], [-0.43, 2.81, 20.88], [-0.46, 5.91, 21.86], [2.93, 5.91, 21.88], [6.18, 5.98, 21.97], [4.6, 3.87, 22.8], [1.23, 3.87, 22.97], [6.16, 9.08, 23.01], [1.26, 6.92, 23.79], [-0.47, 1.82, 23.93], [4.3, 7.13, 24.34], [6.28, 5.0, 25.03], [3.83, 12.88, 2.04], [3.48, 9.79, 2.75], [-2.92, 9.71, 3.17], [0.46, 9.57, 3.3], [5.35, 11.78, 4.08], [-1.23, 11.79, 4.12], [2.15, 11.81, 4.27], [3.72, 13.93, 5.11], [2.13, 8.63, 5.23], [-1.25, 8.63, 5.23], [-1.22, 5.56, 6.22], [3.74, 10.79, 6.21], [0.4, 10.74, 6.26], [2.09, 12.9, 7.28], [0.43, 7.64, 7.29], [5.39, 12.88, 7.25], [5.4, 9.81, 8.26], [2.04, 9.82, 8.33], [-1.16, 9.74, 8.37], [0.42, 11.85, 9.4], [3.74, 11.91, 9.32], [-1.22, 6.62, 9.41], [3.68, 8.85, 10.3], [5.38, 13.95, 10.31], [0.72, 8.63, 10.75], [-1.3, 10.62, 11.49], [1.97, 11.29, 11.62], [4.87, 11.06, 14.03], [3.99, 13.36, 12.51], [3.15, 9.09, 13.04], [-1.27, 7.75, 12.52], [0.53, 9.73, 13.69], [1.32, 7.07, 13.45], [-2.27, 10.07, 14.35], [2.19, 12.1, 14.46], [5.22, 8.76, 15.51], [4.79, 13.22, 15.62], [2.53, 8.34, 15.72], [-0.4, 7.87, 15.61], [-0.4, 11.08, 16.4], [6.21, 11.1, 16.76], [3.1, 11.02, 16.71], [-2.16, 8.95, 17.54], [4.46, 9.06, 18.01], [1.11, 9.09, 17.8], [-0.44, 6.94, 18.71], [1.19, 12.16, 18.66], [4.54, 12.21, 18.82], [4.52, 15.3, 19.79], [-0.46, 10.09, 19.75], [2.82, 10.16, 19.89], [1.17, 8.0, 20.84], [2.88, 13.25, 20.84], [-2.09, 8.02, 20.85], [-2.1, 11.13, 21.86], [1.26, 11.14, 21.86], [4.51, 11.23, 21.99], [2.94, 9.11, 22.82], [-0.44, 9.08, 22.96], [4.5, 14.31, 22.99], [-0.38, 12.14, 23.79], [-2.12, 7.03, 23.93], [2.64, 12.36, 24.35], [4.64, 10.23, 25.04], [5.34, 10.86, 11.34]], "top_of_the_easiest_route_A": [[3.7, 8.57, 0.0], [7.23, 5.45, 0.76], [2.65, 3.88, 0.76], [0.13, 5.2, 1.03], [0.39, 2.35, 1.96], [2.46, 6.86, 2.0], [3.29, 4.25, 25.09], [-0.44, 4.96, 25.13], [0.96, 2.58, 26.05], [1.83, 6.49, 26.32], [6.4, 8.06, 26.33], [4.52, 5.96, 27.08], [2.05, 13.8, 0.0], [5.58, 10.67, 0.76], [1.0, 9.1, 0.76], [-1.52, 10.42, 1.03], [-1.26, 7.58, 1.96], [0.81, 12.08, 2.0], [1.63, 9.47, 25.09], [-2.09, 10.19, 25.13], [-0.7, 7.81, 26.05], [0.17, 11.71, 26.32], [4.75, 13.28, 26.33], [2.87, 11.18, 27.08], [5.48, 7.65, 2.04], [5.13, 4.56, 2.74], [-1.28, 4.47, 3.16], [2.1, 4.34, 3.3], [7.0, 6.54, 4.08], [0.41, 6.54, 4.11], [3.8, 6.57, 4.27], [5.37, 8.69, 5.12], [3.78, 3.38, 5.21], [0.39, 3.39, 5.21], [0.43, 0.3, 6.2], [5.38, 5.54, 6.21], [2.04, 5.5, 6.25], [3.74, 7.66, 7.25], [2.08, 2.38, 7.28], [7.02, 7.62, 7.29], [7.03, 4.57, 8.23], [3.67, 4.55, 8.29], [0.43, 4.48, 8.34], [2.0, 6.56, 9.28], [5.36, 6.62, 9.39], [0.49, 1.37, 9.33], [5.36, 3.64, 10.22], [7.06, 8.66, 10.3], [2.34, 3.38, 10.66], [0.27, 5.46, 11.48], [3.44, 6.2, 11.54], [6.83, 5.67, 11.74], [5.71, 8.26, 12.57], [4.68, 3.76, 12.77], [0.38, 2.55, 12.4], [2.08, 4.47, 13.52], [2.91, 1.78, 13.52], [-0.68, 4.96, 14.3], [4.04, 6.48, 14.21], [6.38, 4.89, 14.63], [6.66, 7.61, 15.33], [4.1, 3.45, 15.57], [1.11, 2.72, 15.54], [1.48, 5.76, 16.28], [7.96, 5.81, 16.79], [4.5, 6.07, 16.81], [-0.36, 3.8, 17.7], [6.15, 3.82, 17.72], [2.81, 3.83, 17.84], [1.24, 1.69, 18.71], [2.82, 6.98, 18.8], [6.25, 6.96, 18.82], [6.21, 10.11, 19.81], [1.23, 4.88, 19.82], [4.56, 4.92, 19.84], [2.86, 2.79, 20.84], [4.55, 8.04, 20.87], [-0.42, 2.82, 20.88], [-0.44, 5.91, 21.87], [2.95, 5.91, 21.89], [6.19, 5.99, 21.97], [4.62, 3.88, 22.82], [1.23, 3.87, 22.98], [6.16, 9.09, 23.01], [1.27, 6.92, 23.79], [-0.46, 1.81, 23.93], [4.3, 7.14, 24.35], [6.29, 5.01, 25.04], [3.82, 12.87, 2.04], [3.48, 9.78, 2.74], [-2.93, 9.7, 3.16], [0.46, 9.57, 3.3], [5.35, 11.76, 4.07], [-1.23, 11.77, 4.11], [2.15, 11.79, 4.26], [3.71, 13.91, 5.1], [2.12, 8.6, 5.21], [-1.26, 8.6, 5.22], [-1.24, 5.54, 6.2], [3.74, 10.76, 6.19], [0.39, 10.71, 6.24], [2.09, 12.88, 7.24], [0.41, 7.6, 7.29], [5.38, 12.86, 7.23], [5.39, 9.79, 8.25], [2.02, 9.77, 8.29], [-1.2, 9.67, 8.36], [0.38, 11.78, 9.29], [3.7, 11.88, 9.29], [-1.23, 6.59, 9.44], [3.65, 8.8, 10.23], [5.39, 13.96, 10.21], [0.66, 8.53, 10.76], [-1.31, 10.6, 11.45], [1.82, 11.37, 11.51], [5.44, 11.56, 13.87], [4.01, 13.43, 12.42], [3.13, 9.13, 12.82], [-1.39, 7.65, 12.74], [0.47, 9.67, 13.52], [1.28, 7.04, 13.5], [-2.2, 10.08, 14.37], [2.42, 11.72, 14.28], [4.67, 9.5, 15.15], [4.48, 13.2, 15.76], [2.26, 8.61, 15.63], [-0.45, 7.94, 15.63], [-0.19, 11.05, 16.31], [6.22, 11.14, 16.77], [2.8, 11.16, 16.92], [-2.03, 9.04, 17.68], [4.53, 8.99, 17.84], [1.12, 9.06, 17.94], [-0.41, 6.93, 18.74], [1.16, 12.24, 18.8], [4.56, 12.22, 18.85], [4.55, 15.33, 19.82], [-0.45, 10.11, 19.84], [2.89, 10.16, 19.88], [1.2, 8.01, 20.86], [2.9, 13.27, 20.89], [-2.08, 8.03, 20.88], [-2.1, 11.14, 21.87], [1.28, 11.14, 21.9], [4.54, 11.22, 21.98], [2.97, 9.11, 22.83], [-0.43, 9.09, 22.98], [4.51, 14.32, 23.0], [-0.38, 12.15, 23.79], [-2.11, 7.03, 23.94], [2.65, 12.36, 24.35], [4.64, 10.23, 25.04], [5.34, 10.82, 11.26]]}, "run_times": ["search for forms and paths on the learned potential PET-MAD, 2 runs (151 to 153 atoms): 627 to 1,059 s each on 16 vCPUs (AMD EPYC).", "r²SCAN relaxations of forms, paths and saddles in the DFT code, in which at least one calculation stopped for want of memory, 13 runs: 484 to 2,179 s each on 8 vCPUs (AMD EPYC, Intel Xeon).", "r²SCAN relaxations of forms, paths and saddles in the DFT code, 13 runs (151 to 153 atoms): 1,575 to 10,822 s each on 16 vCPUs (AMD EPYC, Intel Xeon).", "search for forms and paths on the learned potential PET-MAD, 10 runs (127 to 153 atoms): 2 to 600 s each on 8 vCPUs (AMD EPYC).", "r²SCAN single point, with a search for lower electronic states, in the DFT code, 14 runs (151 to 153 atoms): 52 to 84 s each on one H100.", "PBEsol stresses of the perfect crystal, for its lattice, in the DFT code (1 atoms): 38 s on 16 vCPUs (Intel Xeon).", "PBEsol single point, with a search for lower electronic states, in the DFT code, 10 runs (127 to 153 atoms): 16 to 37 s each on one H100.", "RPBE stresses of the perfect crystal, for its lattice, in the DFT code (1 atoms): 9 s on 16 vCPUs (Intel Xeon).", "RPBE single point, with a search for lower electronic states, in the DFT code, 10 runs (127 to 153 atoms): 19 to 36 s each on one H100.", "r²SCAN single point, with a search for lower electronic states, in the DFT code, 6 runs (127 to 152 atoms): 503 to 5,020 s each on 16 vCPUs (Intel Xeon).", "r²SCAN relaxations of forms, paths and saddles in the DFT code, 5 runs (127 to 129 atoms): 274 to 1,392 s each on 8 vCPUs (AMD EPYC, Intel Xeon)."]}